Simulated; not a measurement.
{"series": "Wet etching by H₃O⁺ (hydrolysis), with 3 further water molecules: M(OH)₂ with two M′H₃ groups, one of which leaves", "what_changes": "the elements M and M′", "about": "These values are gathered from the members' own records, and the series may have further members that aren't given here. A pair of members is compared in the methods that have both. The methods disagree on it if two put it in opposite orders, each by more than any stated margin, and it's otherwise too close to tell if one is within that margin. Signs are counted likewise. A percentage is null where the mean size is within the margin. Agreement between methods doesn't show that they're right.", "quantities": [{"quantity": "the free-energy barrier at 25 °C, in kJ/mol, as the largest rise from the separate reactants, their complex or an intermediate", "methods_and_checks": ["Each cluster is a free molecule, whose name gives the bond that breaks after a dash, or as atoms 1 and 2 of its SMILES, and one step's rate isn't a film's etch rate. The functionals' values are def2-TZVPD single points by PySCF 2.15.1, in SMD water unless another continuum is named, on B3LYP-D4's structures, which a learned potential proposed, and with B3LYP-D4's vibrations. Any CCSD(T) is Psi4 1.11's DLPNO, with MP2's correction to the basis limit and ωB97M-V's solvation. The separate reactants are the cluster alone, and the etchant with its waters, each at 1 mol/L but for water, which is pure. Every method's barrier is along the path whose top is the lowest found by ωB97M-V, though it may start from a minimum beside that path, and every method's highest free energy is on that same path, which needn't be the lowest by the other methods. These calculations missed their check against measurements. ωB97M-V's barriers are 13 kJ/mol (17%) off on average for molecules in water, and order 49 of 53 clearly different pairs rightly, but its differences are about as far off as the measured ones are large. Against films' etch rates it's 27 kJ/mol (30%) off for Si, Ge and their compounds, and 44 (54%) too low for metals' oxides. It orders only 24 of 35 clear pairs of films rightly, and wrongly makes nitride faster than silica in dilute HF, and Ge slower than Si in H₂O₂.", "H₃O⁺ has to stay beside the bond, and one of its own few waters attacks, so its barrier is probably higher than in a bath. ", "Water's own path also runs in such a bath, so a barrier above water's doesn't mean that this etchant slows the step."], "members": [{"member": "Si(SiH₃)(OH)₂–SiH₃", "note": "Direct.", "PBE0-D3(BJ)": 135.3, "r²SCAN-D4": 132.1, "LC-ωPBE-D3(BJ)": 152.3, "CCSD(T)": 150.5, "ωB97M-V in C-PCM": 155.9}, {"member": "Si(GeH₃)(OH)₂–GeH₃", "note": "Direct. Its record lists a doubt.", "PBE0-D3(BJ)": 122.0, "r²SCAN-D4": 117.2, "LC-ωPBE-D3(BJ)": 139.6, "ωB97M-V in C-PCM": 150.5}, {"member": "Ge(SiH₃)(OH)₂–SiH₃", "note": "Direct.", "ωB97M-V": 193.7, "PBE0-D3(BJ)": 185.3, "r²SCAN-D4": 182.5, "LC-ωPBE-D3(BJ)": 205.5, "ωB97M-V in C-PCM": 207.1}, {"member": "Ge(GeH₃)(OH)₂–GeH₃", "note": "Direct.", "ωB97M-V": 174.8, "PBE0-D3(BJ)": 170.7, "r²SCAN-D4": 166.2, "LC-ωPBE-D3(BJ)": 193.1, "ωB97M-V in C-PCM": 186.9}]}, {"quantity": "the path's highest free energy above the separate reactants at 25 °C, in kJ/mol", "methods_and_checks": ["Each cluster is a free molecule, whose name gives the bond that breaks after a dash, or as atoms 1 and 2 of its SMILES, and one step's rate isn't a film's etch rate. The functionals' values are def2-TZVPD single points by PySCF 2.15.1, in SMD water unless another continuum is named, on B3LYP-D4's structures, which a learned potential proposed, and with B3LYP-D4's vibrations. Any CCSD(T) is Psi4 1.11's DLPNO, with MP2's correction to the basis limit and ωB97M-V's solvation. The separate reactants are the cluster alone, and the etchant with its waters, each at 1 mol/L but for water, which is pure. Every method's barrier is along the path whose top is the lowest found by ωB97M-V, though it may start from a minimum beside that path, and every method's highest free energy is on that same path, which needn't be the lowest by the other methods. These calculations missed their check against measurements. ωB97M-V's barriers are 13 kJ/mol (17%) off on average for molecules in water, and order 49 of 53 clearly different pairs rightly, but its differences are about as far off as the measured ones are large. Against films' etch rates it's 27 kJ/mol (30%) off for Si, Ge and their compounds, and 44 (54%) too low for metals' oxides. It orders only 24 of 35 clear pairs of films rightly, and wrongly makes nitride faster than silica in dilute HF, and Ge slower than Si in H₂O₂.", "H₃O⁺ has to stay beside the bond, and one of its own few waters attacks, so its barrier is probably higher than in a bath. ", "Water's own path also runs in such a bath, so a barrier above water's doesn't mean that this etchant slows the step."], "members": [{"member": "Si(SiH₃)(OH)₂–SiH₃", "PBE0-D3(BJ)": 135.3, "r²SCAN-D4": 132.1, "LC-ωPBE-D3(BJ)": 152.3, "CCSD(T)": 150.5, "ωB97M-V in C-PCM": 155.9}, {"member": "Si(GeH₃)(OH)₂–GeH₃", "PBE0-D3(BJ)": 122.0, "r²SCAN-D4": 117.2, "LC-ωPBE-D3(BJ)": 139.6, "ωB97M-V in C-PCM": 150.5}, {"member": "Ge(SiH₃)(OH)₂–SiH₃", "ωB97M-V": 193.7, "PBE0-D3(BJ)": 185.3, "r²SCAN-D4": 182.5, "LC-ωPBE-D3(BJ)": 205.5, "ωB97M-V in C-PCM": 207.1}, {"member": "Ge(GeH₃)(OH)₂–GeH₃", "ωB97M-V": 174.8, "PBE0-D3(BJ)": 170.7, "r²SCAN-D4": 166.2, "LC-ωPBE-D3(BJ)": 193.1, "ωB97M-V in C-PCM": 186.9}]}]}